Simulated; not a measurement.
{"material": "P6₃/mmc Co(0001) on F-43m CdTe(111)B", "family": "metals on semiconductors and insulators", "design": {"substrate": "CdTe", "film": "Co", "fit": 1}, "method": "One abrupt interface between two stoichiometric slabs in vacuum, at 0 K, with the film strained to the substrate. Indices are on the axes of each space group's standard setting. Each crystal was relaxed beforehand in r²SCAN+rVV10 in VASP. The learned potential PET-MAD ranked its faces and endings, and with D3 chose the arrangement, and but for magnetic metals and some other magnets set the film's thinning and inner displacements and each slab's far face, which DFT holds as they are. r²SCAN+rVV10 in our DFT code (PAW, 480 eV, dipole correction) relaxed up to 6 Å on each side of the interface, and the same atoms of each slab alone, for up to three pairs of endings. The values are those of the pair with the highest work of separation less the cost of its two cuts, which is the potential's less what the bare slabs gain in DFT. Band edges are those of the unstrained bulk crystals in HSE06, plus any spin–orbit shift from r²SCAN in VASP, lined up by the atoms' potentials in each slab's middle, and followed to the interface along any field there.", "check_against_measurements": {"summary": "The barriers were compared with published measurements on 249 pairs, whatever face was measured and with a pair's two barriers related by its measured gap, and were 0.45 eV off for electrons and 0.53 for holes (root mean square), with the largest misses on wide gaps. Their differences between two substrates under one metal beat predicting none, though for electrons only narrowly without the gaps of over 5 eV, but those between two metals on one substrate didn't: they were 0.44 eV off against 0.38, though 70% of those measured at 0.2 eV or more had the right sign. The works were compared with those of 62 pairs, mostly from liquid drops on ceramics or glass and then raised by 28% (the median by which the solid metals' calculated surface energies exceed their liquids' measured surface tensions), and were 0.76 J/m² too high on average, most of all on nitrides, SiC and diamond, and their differences were worse than predicting none (1.04 against 0.54 J/m²). The dipole is unchecked. Where two metals' barriers were calculated to differ by 0.65 eV or more, the measured difference was typically a third of that, so a ranking of metals is the calculation's, and may not hold in real contacts. The 25 electron barriers that were calculated at 0.6 eV or less, with 1.5 eV or more for holes, were 0.5 eV too low on average. About a fifth of the library was added after this comparison: most of its magnets, ordered alloys and semimetals, every crystal of over 24 atoms, and those with Pr, Nd or a noble gas. Eleven electron barriers with those metals, seven of them Cr's, were then 0.77 eV off, or 0.43 without Cr on BN, which was 2.2 eV too low. Three more were stopped unfinished.", "properties": {"electron barrier": {"bar": "missed, with an error in a change of substrate of 0.63 eV, against a bar of 0.40 and 1.31 for predicting no change", "least_change_taken_as_resolved": "0.65 eV"}, "hole barrier": {"bar": "missed, with an error in a change of substrate of 0.80 eV, against a bar of 0.40 and 1.71 for predicting no change", "least_change_taken_as_resolved": "0.8 eV"}}, "failed": {"a barrier's change between two metals on one substrate": "an error of 0.44 eV, against a bar of 0.40 and 0.38 for predicting no change", "work of separation": "an error in a change of 1.04 J/m², against a bar of 0.45 and 0.54 for predicting no change"}}, "known_limit": "Against measurements of liquid metals on crystals with a gap, this method's works of separation did worse than predicting no change. They are those of ideal, clean faces, and can be many times the measured ones, above all on diamond, SiC and nitrides. Our DFT code often warns that a k-mesh, which is shifted off Γ, lacks the crystal's symmetry. For 107 bulk crystals with that warning, the HSE06 gaps were within 0.1 eV of VASP's. Its effect on the slabs is untested.", "warnings": ["Nothing tests how far the two crystals would react in time, or whether this interface could be grown. Other faces, endings or oxygen contents can give very different values."], "caution": "Some of these results are doubtful; see the notes after them.", "substrate": {"formula": "CdTe", "space_group": "F-43m", "lattice_lengths_A": [6.527, 6.527, 6.527], "face": "(111)B", "cells_in_the_ending": 4, "outer_planes_before_relaxing": "Te₃, Cd₄ at 0.9 Å", "on_the_relaxed_bare_face": "each element's outermost atom lies at a depth of 0.0 Å for Te and 1.2 Å for Cd", "hse06_gap_eV": 1.29, "r2scan_rvv10_gap_without_spin_orbit_coupling_eV": 1.17, "spin_orbit_coupling_included": true, "bare_ionisation_energy_eV": 5.96, "bare_electron_affinity_eV": 4.66}, "film": {"formula": "Co", "space_group": "P6_3/mmc", "lattice_lengths_A": [2.466, 2.466, 4.003], "face": "(0001)", "cells_in_the_ending": 1, "outer_planes_before_relaxing": "Co, Co at 2.0 Å", "note": "The lattice lengths are the unstrained crystal's, and the bare levels the strained film's.", "bare_work_function_eV": 4.84}, "fit": "13 cells of Co(0001) on 4 of CdTe(111)B, with [2-750] along [10-1], in 73.8 Å² and 126 atoms; the film is strained by +3.8% and +3.8% in the plane and −4.2% along its normal", "values": {"electron_barrier_eV": 0.38, "hole_barrier_eV": 0.91, "work_of_separation_J_per_m2": 1.83, "shortest_distance_across_A": 2.52, "interface_dipole_eV": -0.2}, "standard_errors": {}, "definitions": {"electron_barrier_eV": "The substrate's conduction edge less the Fermi level.", "hole_barrier_eV": "The Fermi level less the substrate's valence edge.", "work_of_separation_J_per_m2": "The energy to part the interface into two relaxed slabs, with the film still strained.", "shortest_distance_across_A": "The shortest distance between an atom of the substrate and one of the film.", "interface_dipole_eV": "How far joining raises the film's levels against the substrate's, from where a common vacuum level puts them."}, "search": ["the learned potential PET-MAD, with D3's dispersion, relaxed 32 placings of 2 pairs of endings, and has a work of separation of 2.31 J/m² for this one", "CdTe(111)B is made neutral by a partly filled outer plane, and ends, before relaxing and in 4 cells of its face, in Te₃, Cd₄ at 0.9 Å", "Co ends, before relaxing and in one cell of its face, in Co, Co at 2.0 Å", "the potential has no spin, and was given Ni in place of Co", "in the search, ferromagnetic Co kept its bulk's structure throughout"], "other_endings": [], "bonding": "shortest distance across 2.52 Å (Co–Te, the film's atom first); contacts within 1.17 times their covalent radii and 0.7 Å of both atoms' shortest: Co–Te 12.2 per nm² at 2.52–2.71 Å, Co–Cd 16.3 per nm² at 2.67–2.77 Å", "structure": {"cell_A": [[9.23, 0.0, 0.0], [4.615, 7.994, 0.0], [0.0, 0.0, 46.08]], "symbols": "Te Cd Cd Cd Cd Te Te Te Te Cd Cd Cd Cd Te Te Te Te Cd Cd Cd Cd Te Te Te Te Cd Cd Cd Cd Te Te Te Te Cd Cd Cd Cd Te Te Te Te Cd Cd Cd Cd Te Te Te Co Co Co Co Co Co Co Co Co Co Co Co Co Co Co Co Co Co Co Co Co Co Co Co Co Co Co Co Co Co Co Co Co Co Co Co Co Co Co Co Co Co Co Co Co Co Co Co Co Co Co Co Co Co Co Co Co Co Co Co Co Co Co Co Co Co Co Co Co Co Co Co Co Co Co Co Co Co", "substrate_atoms": 48, "positions_from_the_learned_potential_A": [[2.31, 4.0, 6.75], [2.31, 1.56, 8.44], [4.42, 5.21, 8.44], [6.93, 1.34, 9.55], [9.44, 5.22, 8.44], [4.59, 2.68, 9.76], [6.93, 6.67, 9.1], [9.26, 2.68, 9.76], [11.54, 6.64, 9.76], [4.62, 2.66, 12.53], [6.92, 6.66, 12.53], [9.23, 2.66, 12.53], [11.54, 6.66, 12.53], [6.92, 4.0, 13.47], [4.62, -0.0, 13.47], [2.31, 4.0, 13.47], [0.0, 0.0, 13.47], [6.92, 4.0, 16.3], [4.62, -0.0, 16.3], [2.31, 4.0, 16.3], [0.0, 0.0, 16.3], [9.23, 5.33, 17.24], [6.92, 1.33, 17.24], [4.62, 5.33, 17.24], [2.31, 1.33, 17.24], [9.23, 5.33, 20.07], [6.92, 1.33, 20.07], [4.62, 5.33, 20.07], [2.31, 1.33, 20.07], [11.54, 6.66, 21.01], [9.23, 2.66, 21.01], [6.92, 6.66, 21.01], [4.62, 2.66, 21.01], [11.53, 6.64, 23.91], [9.13, 2.47, 23.79], [7.11, 6.65, 23.79], [4.5, 2.8, 23.79], [4.75, 7.84, 24.8], [11.34, 3.9, 24.8], [4.64, 0.17, 24.8], [6.9, 3.97, 24.7], [1.07, 0.0, 27.53], [1.78, 2.99, 27.53], [4.01, 0.88, 27.53], [6.9, 3.96, 27.51], [4.12, 4.94, 27.78], [7.43, 1.06, 27.77], [9.14, 5.87, 27.78], [9.03, 6.01, 39.33], [8.68, 7.44, 37.42], [9.03, 6.01, 35.5], [8.68, 7.44, 33.58], [9.03, 6.01, 31.66], [8.68, 7.44, 29.74], [8.32, 3.55, 39.33], [7.97, 4.99, 37.42], [8.32, 3.55, 35.5], [7.97, 4.99, 33.58], [8.32, 3.55, 31.66], [7.97, 4.99, 29.74], [7.61, 1.09, 39.33], [7.26, 2.53, 37.42], [7.61, 1.09, 35.5], [7.26, 2.53, 33.58], [7.61, 1.09, 31.66], [7.26, 2.53, 29.74], [6.55, 5.4, 39.33], [6.19, 6.83, 37.42], [6.55, 5.4, 35.5], [6.19, 6.83, 33.58], [6.55, 5.4, 31.66], [6.19, 6.83, 29.74], [5.84, 2.94, 39.33], [5.48, 4.37, 37.42], [5.84, 2.94, 35.5], [5.48, 4.37, 33.58], [5.84, 2.94, 31.66], [5.48, 4.37, 29.74], [5.13, 0.48, 39.33], [4.77, 1.91, 37.42], [5.13, 0.48, 35.5], [4.77, 1.91, 33.58], [5.13, 0.48, 31.66], [4.77, 1.91, 29.74], [4.06, 4.78, 39.33], [3.71, 6.22, 37.42], [4.06, 4.78, 35.5], [3.71, 6.22, 33.58], [4.06, 4.78, 31.66], [3.71, 6.22, 29.74], [3.35, 2.32, 39.33], [3.0, 3.76, 37.42], [3.35, 2.32, 35.5], [3.0, 3.76, 33.58], [3.35, 2.32, 31.66], [3.0, 3.76, 29.74], [7.26, 7.86, 39.33], [2.29, 1.3, 37.42], [7.26, 7.86, 35.5], [2.29, 1.3, 33.58], [7.26, 7.86, 31.66], [2.29, 1.3, 29.74], [10.81, 4.17, 39.33], [10.45, 5.6, 37.42], [10.81, 4.17, 35.5], [10.45, 5.6, 33.58], [10.81, 4.17, 31.66], [10.45, 5.6, 29.74], [10.1, 1.71, 39.33], [9.74, 3.14, 37.42], [10.1, 1.71, 35.5], [9.74, 3.14, 33.58], [10.1, 1.71, 31.66], [9.74, 3.14, 29.74], [4.77, 7.24, 39.33], [9.03, 0.68, 37.42], [4.77, 7.24, 35.5], [9.03, 0.68, 33.58], [4.77, 7.24, 31.66], [9.03, 0.68, 29.74], [11.52, 6.63, 39.33], [6.55, 0.07, 37.42], [11.52, 6.63, 35.5], [6.55, 0.07, 33.58], [11.52, 6.63, 31.66], [6.55, 0.07, 29.74]], "relaxed_positions_A": [[2.31, 4.0, 6.75], [2.31, 1.56, 8.44], [4.42, 5.21, 8.44], [6.93, 1.34, 9.55], [9.44, 5.22, 8.44], [4.59, 2.68, 9.76], [6.93, 6.67, 9.1], [9.26, 2.68, 9.76], [11.54, 6.64, 9.76], [4.62, 2.66, 12.53], [6.92, 6.66, 12.53], [9.23, 2.66, 12.53], [11.54, 6.66, 12.53], [6.92, 4.0, 13.47], [4.62, 0.0, 13.47], [2.31, 4.0, 13.47], [0.0, 0.0, 13.47], [6.92, 4.0, 16.3], [4.62, 0.0, 16.3], [2.31, 4.0, 16.3], [0.0, 0.0, 16.3], [9.23, 5.33, 17.24], [6.92, 1.33, 17.24], [4.62, 5.33, 17.24], [2.31, 1.33, 17.24], [9.23, 5.33, 20.07], [6.92, 1.33, 20.07], [4.62, 5.33, 20.07], [2.31, 1.33, 20.07], [11.54, 6.66, 21.01], [9.23, 2.66, 21.01], [6.92, 6.66, 21.01], [4.62, 2.66, 21.01], [11.53, 6.65, 23.89], [9.13, 2.47, 23.78], [7.11, 6.64, 23.78], [4.49, 2.81, 23.78], [4.75, 7.84, 24.72], [11.33, 3.92, 24.73], [4.65, 0.17, 24.73], [6.91, 3.97, 24.64], [0.96, 0.13, 27.44], [1.95, 3.02, 27.43], [3.96, 0.75, 27.44], [6.91, 3.96, 27.45], [4.21, 5.06, 27.68], [7.3, 1.08, 27.68], [9.21, 5.76, 27.68], [9.03, 6.01, 39.45], [8.68, 7.44, 37.53], [9.03, 6.01, 35.62], [8.66, 7.43, 33.68], [9.05, 6.01, 31.67], [8.66, 7.4, 29.75], [8.32, 3.55, 39.45], [7.97, 4.98, 37.53], [8.32, 3.55, 35.62], [7.98, 4.98, 33.69], [8.32, 3.54, 31.69], [7.95, 4.95, 29.8], [7.61, 1.09, 39.45], [7.26, 2.52, 37.53], [7.61, 1.09, 35.62], [7.25, 2.51, 33.69], [7.59, 1.08, 31.67], [7.23, 2.56, 29.8], [6.55, 5.39, 39.45], [6.19, 6.83, 37.53], [6.55, 5.39, 35.62], [6.19, 6.82, 33.69], [6.56, 5.41, 31.69], [6.17, 6.84, 29.8], [5.84, 2.93, 39.45], [5.48, 4.37, 37.53], [5.84, 2.93, 35.62], [5.48, 4.37, 33.69], [5.82, 2.95, 31.69], [5.53, 4.38, 29.81], [5.13, 0.47, 39.45], [4.77, 1.91, 37.53], [5.13, 0.47, 35.62], [4.77, 1.91, 33.69], [5.09, 0.48, 31.68], [4.78, 1.9, 29.8], [4.06, 4.78, 39.45], [3.71, 6.21, 37.53], [4.06, 4.78, 35.62], [3.71, 6.22, 33.69], [4.06, 4.81, 31.67], [3.71, 6.32, 29.81], [3.35, 2.32, 39.45], [3.0, 3.75, 37.53], [3.35, 2.32, 35.62], [3.01, 3.74, 33.68], [3.33, 2.31, 31.62], [3.04, 3.77, 29.75], [7.26, 7.85, 39.45], [2.29, 1.29, 37.53], [7.26, 7.85, 35.62], [2.29, 1.29, 33.68], [7.25, 7.88, 31.62], [2.29, 1.3, 29.56], [10.81, 4.16, 39.45], [10.45, 5.6, 37.53], [10.81, 4.16, 35.62], [10.45, 5.58, 33.69], [10.82, 4.14, 31.68], [10.54, 5.55, 29.81], [10.1, 1.7, 39.45], [9.74, 3.14, 37.53], [10.1, 1.7, 35.62], [9.74, 3.13, 33.69], [10.12, 1.7, 31.62], [9.75, 3.16, 29.8], [4.77, 7.24, 39.45], [9.03, 0.68, 37.53], [4.77, 7.24, 35.62], [9.03, 0.69, 33.68], [4.78, 7.28, 31.69], [9.0, 0.72, 29.75], [11.52, 6.62, 39.45], [6.55, 0.06, 37.53], [11.52, 6.62, 35.62], [6.54, 0.06, 33.69], [11.51, 6.63, 31.71], [6.46, 0.02, 29.81]], "largest_force_eV_per_A": 0.051}, "notes_on_the_results": {"warnings": ["CdTe's bare levels, and so the dipole, are those of its partly filled plane, and may be far from a real surface's. So may the line-up, where the crystals hardly bond."]}, "run_times": ["structure search with the learned potential PET-MAD and D3 (126 atoms): 402 s on 16 vCPUs (AMD EPYC).", "r²SCAN+rVV10 potentials and edges of a bulk crystal in our DFT code (2 atoms): 4 s on 16 vCPUs (AMD EPYC).", "HSE06 band edges of a bulk crystal in our DFT code (2 atoms): 9 s on 16 vCPUs (AMD EPYC).", "r²SCAN+rVV10 relaxation of a slab in our DFT code, 3 runs (48 to 126 atoms): 55 to 1,306 s each on 16 vCPUs (AMD EPYC, Intel Xeon).", "r²SCAN+rVV10 single point of a slab in our DFT code (126 atoms): 588 s on 60 vCPUs (Intel Xeon).", "r²SCAN+rVV10 single point of a slab in our DFT code, 2 runs (48 to 78 atoms): 69 to 113 s each on 16 vCPUs (AMD EPYC)."]}